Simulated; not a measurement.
{"series": "Adsorption of the hydrides of Si, P, S and Cl on Si₀.₅Ge₀.₅(100)-(2×1), with one Cl on each dimer atom, beyond DFT", "what_changes": "the element", "about": "These values are gathered from the members' own records, and the series may have further members that aren't given here. A pair of members is compared in the methods that have both. The methods disagree on it if two put it in opposite orders, each by more than any stated margin, and it's otherwise too close to tell if one is within that margin. Signs are counted likewise. A percentage is null where the mean size is within the margin. Agreement between methods doesn't show that they're right.", "quantities": [{"quantity": "adsorption energy, in eV", "methods_and_checks": ["Plane-wave PAW DFT, with one adsorbate in a periodic slab's cell. A learned potential proposed the poses, r²SCAN+rVV10 relaxed the best, and the other functionals took its lowest structure, which they relaxed again on metals and left as it was elsewhere, so another form may be lower in them. Each value is for the lowest structure found in which the adsorbate stays whole, counted from the clean slab and the free adsorbate, and is negative for binding. A member that reacted in every start, or in effect in its lowest structure, is missing. Reactions weren't searched for and no barrier was calculated, so a member with no remark on a lower product may be only metastable too. Members can also differ in their cell, as each one's coverage shows, and unlike surfaces in their slab's thickness and in how fully they're ended. The methods beyond DFT are single points on r²SCAN+rVV10's structures. The RPA takes the whole slab and PBEsol's orbitals, and rSE adds renormalised single excitations. A CCSD(T)-corrected value is RPA+rSE's on the slab, or failing that r²SCAN+rVV10's, plus CCSD(T)'s difference from it on a capped cluster."], "members": [{"member": "SiH4", "note": "0.8 per nm²; no bond to the surface; in r²SCAN+rVV10 its class is unchecked against measurements; in RPA+rSE its class is unchecked against measurements", "RPA+rSE": -0.14, "RPA": -0.11, "r²SCAN+rVV10": -0.14, "rev-vdW-DF2": -0.13, "RPBE-D3": -0.13, "HSE06-D3": -0.18, "ωB97M-V": -0.16}, {"member": "H2S", "note": "0.8 per nm²; no bond to the surface; in r²SCAN+rVV10 its class is unchecked against measurements; in RPA+rSE its class is unchecked against measurements", "RPA+rSE": -0.18, "RPA": -0.12, "r²SCAN+rVV10": -0.17, "rev-vdW-DF2": -0.15, "RPBE-D3": -0.16, "HSE06-D3": -0.19, "ωB97M-V": -0.17}, {"member": "HCl", "note": "0.8 per nm²; hydrogen-bonded; in r²SCAN+rVV10 its class is unchecked against measurements; in RPA+rSE its class is unchecked against measurements", "RPA+rSE": -0.16, "RPA": -0.12, "r²SCAN+rVV10": -0.17, "rev-vdW-DF2": -0.14, "RPBE-D3": -0.15, "HSE06-D3": -0.17, "ωB97M-V": -0.16}], "agreement": {"margin": 0.05, "all methods": {"on_each_member's_sign": {"agree": 3, "disagree": 0}, "on_each_pair's_order": {"agree": 0, "disagree": 0, "too_close_to_tell": 3}}, "RPA against RPA+rSE": {"on_each_member's_sign": {"agree": 3, "disagree": 0}, "on_each_pair's_order": {"agree": 0, "disagree": 0, "too_close_to_tell": 3}, "mean_difference": 0.0433, "mean_absolute_difference_as_percent_of_the_mean_size": 27.1, "mean_absolute_difference_in_changes_between_members_as_percent_of_their_mean_size": null}, "r²SCAN+rVV10 against RPA+rSE": {"on_each_member's_sign": {"agree": 3, "disagree": 0}, "on_each_pair's_order": {"agree": 0, "disagree": 0, "too_close_to_tell": 3}, "mean_difference": 0.0, "mean_absolute_difference_as_percent_of_the_mean_size": 4.2, "mean_absolute_difference_in_changes_between_members_as_percent_of_their_mean_size": null}, "rev-vdW-DF2 against RPA+rSE": {"on_each_member's_sign": {"agree": 3, "disagree": 0}, "on_each_pair's_order": {"agree": 0, "disagree": 0, "too_close_to_tell": 3}, "mean_difference": 0.02, "mean_absolute_difference_as_percent_of_the_mean_size": 12.5, "mean_absolute_difference_in_changes_between_members_as_percent_of_their_mean_size": null}, "RPBE-D3 against RPA+rSE": {"on_each_member's_sign": {"agree": 3, "disagree": 0}, "on_each_pair's_order": {"agree": 0, "disagree": 0, "too_close_to_tell": 3}, "mean_difference": 0.0133, "mean_absolute_difference_as_percent_of_the_mean_size": 8.3, "mean_absolute_difference_in_changes_between_members_as_percent_of_their_mean_size": null}, "HSE06-D3 against RPA+rSE": {"on_each_member's_sign": {"agree": 3, "disagree": 0}, "on_each_pair's_order": {"agree": 0, "disagree": 0, "too_close_to_tell": 3}, "mean_difference": -0.02, "mean_absolute_difference_as_percent_of_the_mean_size": 12.5, "mean_absolute_difference_in_changes_between_members_as_percent_of_their_mean_size": null}, "ωB97M-V against RPA+rSE": {"on_each_member's_sign": {"agree": 3, "disagree": 0}, "on_each_pair's_order": {"agree": 0, "disagree": 0, "too_close_to_tell": 3}, "mean_difference": -0.00333, "mean_absolute_difference_as_percent_of_the_mean_size": 6.2, "mean_absolute_difference_in_changes_between_members_as_percent_of_their_mean_size": null}}}]}